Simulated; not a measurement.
{"series": "Diffusion of N as an interstitial along grain boundaries of CoSi (B20)", "what_changes": "the boundary", "about": "These values are gathered from the members' own records, and the series may have further members that aren't given here. A pair of members is compared in the methods that have both. The methods disagree on it if two put it in opposite orders, each by more than any stated margin, and it's otherwise too close to tell if one is within that margin. Signs are counted likewise. A percentage is null where the mean size is within the margin. Agreement between methods doesn't show that they're right.", "quantities": [{"quantity": "migration barrier in the easiest direction, in eV", "methods_and_checks": ["Each migration barrier counts from the lowest state in its own cell, so a boundary that binds the mover can have a higher one than the crystal and still carry more. A migration barrier leaves out the cost of forming the defect. Antisites weren't sought beside a guest, while one of the host's own defects stands for any small group that was found with that atom less or more. Too few measurements could be compared to pass or fail our migration barriers in conducting compounds. The mean error of r²SCAN was 1.56 eV for 3 loosely measured activation energies of guests in films of TiN (205% of their size, with all of ours too high). Such measurements disagree widely, and a film may have open gaps between its grains."], "members": [{"member": "(110) twin boundary"}, {"member": "Σ5 (210) twin boundary"}, {"member": "Σ3 (112) twin boundary"}, {"member": "Σ3 (111) twin boundary"}]}, {"quantity": "segregation energy of the lowest state, in eV (negative where it's bound)", "methods_and_checks": ["Each migration barrier counts from the lowest state in its own cell, so a boundary that binds the mover can have a higher one than the crystal and still carry more. A migration barrier leaves out the cost of forming the defect. Antisites weren't sought beside a guest, while one of the host's own defects stands for any small group that was found with that atom less or more. Too few measurements could be compared to pass or fail our migration barriers in conducting compounds. The mean error of r²SCAN was 1.56 eV for 3 loosely measured activation energies of guests in films of TiN (205% of their size, with all of ours too high). Such measurements disagree widely, and a film may have open gaps between its grains."], "members": [{"member": "(110) twin boundary"}, {"member": "Σ5 (210) twin boundary"}, {"member": "Σ3 (112) twin boundary"}, {"member": "Σ3 (111) twin boundary"}]}, {"quantity": "migration barrier in the easiest direction less the perfect crystal's, in eV", "methods_and_checks": ["Each migration barrier counts from the lowest state in its own cell, so a boundary that binds the mover can have a higher one than the crystal and still carry more. A migration barrier leaves out the cost of forming the defect. Antisites weren't sought beside a guest, while one of the host's own defects stands for any small group that was found with that atom less or more. Too few measurements could be compared to pass or fail our migration barriers in conducting compounds. The mean error of r²SCAN was 1.56 eV for 3 loosely measured activation energies of guests in films of TiN (205% of their size, with all of ours too high). Such measurements disagree widely, and a film may have open gaps between its grains."], "members": [{"member": "(110) twin boundary"}, {"member": "Σ5 (210) twin boundary"}, {"member": "Σ3 (112) twin boundary"}, {"member": "Σ3 (111) twin boundary"}]}, {"quantity": "activation energy of that mover's dilute flux in the easiest direction less the perfect crystal's, in eV (with the segregation energy counted)", "methods_and_checks": ["Each migration barrier counts from the lowest state in its own cell, so a boundary that binds the mover can have a higher one than the crystal and still carry more. A migration barrier leaves out the cost of forming the defect. Antisites weren't sought beside a guest, while one of the host's own defects stands for any small group that was found with that atom less or more. Too few measurements could be compared to pass or fail our migration barriers in conducting compounds. The mean error of r²SCAN was 1.56 eV for 3 loosely measured activation energies of guests in films of TiN (205% of their size, with all of ours too high). Such measurements disagree widely, and a film may have open gaps between its grains."], "members": [{"member": "(110) twin boundary"}, {"member": "Σ5 (210) twin boundary"}, {"member": "Σ3 (112) twin boundary"}, {"member": "Σ3 (111) twin boundary"}]}]}